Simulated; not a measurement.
{"property": "segregation of a dopant, solute or vacancy to a planar fault", "host": "Si", "host_structure": "diamond-cubic", "fault": "extrinsic stacking fault on (1 1 1)", "guest": "Tl on a site of Si, at a charge of −1", "series": ["Guests on sites of Si at the extrinsic stacking fault on (1 1 1) in diamond-cubic Si"], "definition": "A segregation energy is that of the cell with the guest at a site, less that with it at the reference, 14.5 Å from the fault's middle. A negative one means that the fault binds the guest. The cell has a uniform background of opposite charge, and no free carriers. The record is for this charge alone, which needn't be the stable one.", "method": "r²SCAN in VASP 6.6.1, with plane waves and PAW, in a fixed periodic cell of 240 sites, in which the faults lie 31 Å apart and the guest 13.3 Å from its images. The learned potential PET-MAD, which knows no charge, relaxed 24 starts, with the guest or its neighbours pushed off each site. r²SCAN relaxed every atom, from each ideal site, shaken and without symmetry. It took the PAW files Si and Tl_d, and our own optimiser moved the atoms. Any Bader charges are critic2's, on VASP's grid, and any moments are within the PAW spheres. The plane waves had a cutoff of 350 eV, with Gaussian smearing of 0.01 eV, and energies are taken to zero width. The k-mesh was 2×2×1, shifted off Γ. Each final structure was run with and without spin, unless it had closed shells and a gap of over 0.4 eV, and the lower state kept. HSE06 and PBEsol repeated the main sites as single points on r²SCAN's structures, at 350 and 350 eV. The structures were scaled by 0.999 for PBEsol, which brings the pure host to that functional's own volume. HSE06 began from r²SCAN's spin, at the one k-point (¼, ¼, ¼) and with a coarser grid for the orbitals, and its energies add r²SCAN's change from those to its own mesh and grid. There is no spin–orbit coupling, and no vibration or temperature. Neighbours are listed out to 2.87 Å, or to 1.22 times the nearest one's distance if that is more. The clean fault's and the perfect crystal's values are from smaller cells, with their own meshes and cutoffs. VASP's warning BRMIX is harmless where it comes from starting a charged cell with neutral atoms' densities.", "known_errors": "No segregation energy has been checked against a measurement. Wider or longer cells moved ten guests' energies by 0.003 eV (3%) on average, and at most by 0.019. A search with about three times the starts, and harder shakes, changed one of 32 cases drawn at random by over 0.01 eV: an interstitial H, by 0.08. None of those guests had a lone pair. Any checks and tests that are quoted were made in another program, our DFT code, on like cells. On 33 cases in semiconductors, the two programs' segregation energies differed on average by 0.005 eV (2%) in r²SCAN and 0.004 (2%) in HSE06, and at most by 0.04 of 1.5 eV.", "segregation_energy_on_the_site_nearest_the_fault's_middle_eV": {"r2SCAN": -0.023, "HSE06": -0.02, "PBEsol": -0.021}, "agreement": "The methods agree on the sign. They span 0.003, or 14% of their mean size.", "lowest_site_near_the_fault": {"height_ang": -4.34, "segregation_energy_eV": {"r2SCAN": -0.089, "HSE06": -0.084, "PBEsol": -0.081}}, "sites": [{"height_ang": -1.18, "segregation_energy_eV": {"r2SCAN": -0.023, "HSE06": -0.02, "PBEsol": -0.021}, "r2SCAN": {"without_the_guest": {"stacking": "cubic", "neighbours_ang": "4 Si at 2.355"}, "neighbours_ang": "1 Si at 2.522, 3 Si at 2.533", "move_off_the_site_ang": 0.0, "bader_charge_e": -0.3, "gap_on_a_mesh_that_misses_the_band_edges_eV": 0.62}}, {"height_ang": -1.96, "segregation_energy_eV": {"r2SCAN": -0.085, "HSE06": -0.08, "PBEsol": -0.077}, "r2SCAN": {"without_the_guest": {"stacking": "hexagonal", "neighbours_ang": "3 Si at 2.356, 1 Si at 2.374"}, "neighbours_ang": "3 Si at 2.528, 1 Si at 2.541", "move_off_the_site_ang": 0.02, "bader_charge_e": -0.3, "gap_on_a_mesh_that_misses_the_band_edges_eV": 0.64}}, {"height_ang": -4.34, "segregation_energy_eV": {"r2SCAN": -0.089, "HSE06": -0.084, "PBEsol": -0.081}, "r2SCAN": {"without_the_guest": {"stacking": "hexagonal", "neighbours_ang": "3 Si at 2.357, 1 Si at 2.374"}, "neighbours_ang": "3 Si at 2.529, 1 Si at 2.544", "move_off_the_site_ang": 0.01, "bader_charge_e": -0.3, "gap_on_a_mesh_that_misses_the_band_edges_eV": 0.65}}, {"height_ang": -5.13, "segregation_energy_eV": {"r2SCAN": -0.029}, "r2SCAN": {"without_the_guest": {"stacking": "cubic", "neighbours_ang": "4 Si at 2.356"}, "neighbours_ang": "1 Si at 2.524, 3 Si at 2.535", "move_off_the_site_ang": 0.02, "bader_charge_e": -0.3, "gap_on_a_mesh_that_misses_the_band_edges_eV": 0.64}}, {"height_ang": -13.76, "segregation_energy_eV": {"r2SCAN": -0.001}, "r2SCAN": {"without_the_guest": {"stacking": "cubic", "neighbours_ang": "4 Si at 2.355"}, "neighbours_ang": "3 Si at 2.525, 1 Si at 2.530", "move_off_the_site_ang": 0.0, "bader_charge_e": -0.3, "gap_on_a_mesh_that_misses_the_band_edges_eV": 0.72}}, {"height_ang": 14.54, "role": "the reference", "stands_at_eV": 0.0, "r2SCAN": {"without_the_guest": {"stacking": "cubic", "neighbours_ang": "4 Si at 2.355"}, "neighbours_ang": "3 Si at 2.525, 1 Si at 2.530", "move_off_the_site_ang": 0.0, "bader_charge_e": -0.3, "gap_on_a_mesh_that_misses_the_band_edges_eV": 0.72}}], "clean_fault_r2SCAN": {"energy_mJ_per_m2": 42.3, "expansion_along_the_normal_ang": 0.036, "volume_for_each_site_ang3": 20.15}, "perfect_crystal_r2SCAN": {"space_group": "Fd-3m (227)", "unstrained_cell_to_which_the_indices_refer": {"a_ang": 5.44, "b_ang": 5.44, "c_ang": 5.44, "alpha": 90.0, "beta": 90.0, "gamma": 90.0}, "bulk_modulus_at_fixed_shape_and_sites_GPa": 98, "unstrained_gap_on_its_own_denser_mesh_eV": 0.78}, "structures_r2SCAN": {"about": "The atoms are those nearest the guest, in Å from it, with z along the fault's normal.", "cell_ang": [[11.54, -6.663, 0.0], [0.0, 13.325, 0.0], [0.0, 0.0, 31.444]], "at_a_height_of_-1.18_ang": ["Tl 0.000 0.000 0.000", "Si -0.001 0.001 2.522", "Si -2.067 -1.193 -0.850", "Si 2.067 -1.193 -0.850", "Si -0.001 2.387 -0.849", "Si 1.956 -3.358 -0.013", "Si 1.929 3.375 -0.013", "Si 3.886 -0.016 -0.013", "Si -1.958 -3.358 -0.013", "Si -1.931 3.374 -0.013", "Si 1.933 1.116 3.184", "Si 0.000 -2.232 3.183", "Si -3.888 -0.016 -0.013", "Si -1.933 1.116 3.184", "Si 1.950 -1.126 -3.190", "Si -1.952 -1.126 -3.190", "Si -0.001 2.253 -3.190", "Si -0.001 0.000 -3.920"], "at_the_reference": ["Tl 0.000 0.000 0.000", "Si 2.061 1.190 -0.843", "Si 0.000 -2.380 -0.843", "Si -2.061 1.190 -0.843", "Si 0.000 0.001 2.530", "Si -1.929 -3.374 -0.014", "Si 1.930 -3.373 -0.014", "Si 1.958 3.358 -0.014", "Si 3.887 0.017 -0.014", "Si -3.887 0.017 -0.014", "Si -1.957 3.358 -0.014", "Si -1.933 -1.116 3.184", "Si 1.933 -1.116 3.184", "Si 0.000 2.233 3.184", "Si 1.958 1.131 -3.167", "Si 0.000 -2.260 -3.167", "Si -1.957 1.130 -3.167"]}, "run_times": ["r²SCAN relaxation of the perfect crystal, in VASP (2 atoms): 40 s on 16 vCPUs (AMD EPYC).", "r²SCAN relaxation of a fault, with single points of it and of the perfect crystal, in VASP (20 atoms): 206 s on 32 vCPUs (AMD EPYC).", "a search of a guest's sites and forms on the learned potential PET-MAD (240 atoms): 125 s on 16 vCPUs (AMD EPYC).", "r²SCAN runs of the wide cell without a guest, in VASP, 2 runs (240 atoms): 651 to 2,368 s each on 32 vCPUs (AMD EPYC).", "r²SCAN relaxation and single point of a guest at one site, in VASP, 6 runs (240 atoms): 1,427 to 2,259 s each on 32 vCPUs (AMD EPYC, Intel Xeon).", "HSE06 single points on r²SCAN's structures, in VASP, 4 runs (240 atoms): 2,194 to 7,648 s each on 32 vCPUs (AMD EPYC, Intel Xeon).", "PBEsol search for the perfect crystal's volume, in VASP (2 atoms): 10 s on 16 vCPUs (Intel Xeon).", "PBEsol single points on r²SCAN's structures, in VASP, 4 runs (240 atoms): 833 to 1,384 s each on 32 vCPUs (AMD EPYC)."]}